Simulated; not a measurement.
{"material": "A monolayer of Al₂Se₃, of α-In₂Se₃'s type, in a vertical field", "series": ["A monolayer of Al₂Se₃, of α-In₂Se₃'s type: the vertical field changes"], "method": "Plane-wave PAW DFT in VASP, for free-standing layers, in r²SCAN+rVV10, PBEsol and LDA at 500 eV and 9×9 k-points. Each method's structures were relaxed with no field or carriers, and their atoms are held, so only the electrons respond. A uniform field is applied across the layers, with a dipole correction. The stated field is the one in the vacuum, which is D/ε₀, and is positive upward. HSE06 gives single points on the r²SCAN+rVV10 structures, at 350 eV and 9×9 k-points. Levels are generalised Kohn–Sham ones, on the mesh and the lines of symmetry, or for HSE06 on its mesh and at the main method's edges and valleys. There is no spin or spin–orbit coupling. Each layer's type of structure is assumed, and it may never have been made in that form. The FFT grids are set by hand, so that compared runs share them, and VASP warns wherever one is under its accurate size.", "definitions": "The cell is hexagonal, with 5 atoms. In the polar form the planes are stacked as AbBcA from the bottom, so that the lower metal is fourfold and the upper one sixfold, and reversal swaps those. The polar shift is the middle anion's height over the metals' mean. A metal counts as sixfold if its second distance to that anion is under 1.38 times its first, unless both metals' are over 1.3 times and they have slid over 0.3 of the lattice constant from the stacking AbCaB. The top of the reversal is the highest point of the path by which every cell reverses at once, with the lattice held and with no field or carriers. Its mirror image is then as high, and a path through a symmetric midway form crosses both. The opposite polarity is the polar form's mirror image, and so has these gaps and energies, and the opposite steps, at the opposite fields. The potential's step is the electrostatic potential in the vacuum above less that below, and so is positive where the dipole points up. Here the applied field's own drop is taken out, so the step has the layers' own dipole and the induced one. The screened thickness is the step's slope against the field, which for a uniform slab is its thickness times 1 − 1/ε. A gap is null where it wasn't calculated, or where the vacuum's own levels come near the conduction edge. Each list runs over the stated points.", "known_errors": ["The response to a field wasn't checked against measurements.", "With the atoms held, the lattice's own response is missing.", "Band edges and gaps weren't checked against measurements. These methods' gaps, HSE06's included, are usually under a free layer's quasiparticle gap."], "fields_V_per_nm": [-2, -1, -0.4, 0, 0.4, 1, 2], "polar form": {"potential's_step_mV": {"r²SCAN+rVV10": [-3513.4, -2730.9, -2261.4, -1948.2, -1635.0, -1164.8, -380.4], "PBEsol": [-3384.1, -2585.6, -2106.4, -1786.6, -1466.9, -987.1, -186.5], "LDA": [-3407.5, -2610.5, -2132.1, -1813.1, -1493.9, -1014.9, -215.7], "HSE06": [-3513.3, null, null, -1954.8, null, null, -393.5]}, "screened_thickness_A": {"r²SCAN+rVV10": 7.83, "PBEsol": 7.99, "LDA": 7.98, "HSE06": 7.8}, "gap_eV": {"r²SCAN+rVV10": [2.092, 2.055, 2.032, 2.016, 2.001, 1.978, 1.938], "PBEsol": [1.619, 1.586, 1.567, 1.553, 1.54, 1.519, 1.485], "LDA": [1.575, 1.543, 1.523, 1.51, 1.497, 1.477, 1.443], "HSE06": [2.463, null, null, 2.385, null, null, 2.303]}}, "energies_meV_per_cell": {"the top of the reversal over the polar form": {"r²SCAN+rVV10": [171.36, 158.09, 150.18, 144.93, 139.7, 131.88, 118.95], "PBEsol": [76.03, 71.65, 69.05, 67.32, 65.61, 63.07, 58.88], "LDA": [75.18, 70.87, 68.32, 66.63, 64.95, 62.45, 58.33]}, "the mirror image of the reversal's top over the polar form": {"r²SCAN+rVV10": [171.36, 158.09, 150.18, 144.93, 139.7, 131.88, 118.95], "PBEsol": [106.68, 86.97, 75.18, 67.32, 59.48, 47.74, 28.23], "LDA": [106.16, 86.36, 74.51, 66.63, 58.75, 46.95, 27.35]}}, "r²SCAN+rVV10_structure_of_the_polar_form": {"cell_A": [[3.247, -1.8746, 0.0], [3.247, 1.8746, 0.0], [0.0, 0.0, 21.0]], "fractional_positions": {"Se": "0.0000 0.0000 0.3522; 0.3333 0.3333 0.5148; 0.0000 0.0000 0.6477", "Al": "0.3333 0.3333 0.4052; 0.6667 0.6667 0.5904"}}, "run_times": ["r²SCAN+rVV10 relaxation in VASP, 3 runs (5 atoms): 102 to 234 s each on 8 vCPUs (AMD EPYC, Intel Xeon).", "r²SCAN+rVV10 relaxation in VASP, 4 runs (5 atoms): 297 to 711 s each on 16 vCPUs (AMD EPYC).", "r²SCAN+rVV10 elastic band in VASP (5 atoms): 830 s on 32 vCPUs (Intel Xeon).", "r²SCAN+rVV10 single point and bands in a field in VASP, 12 runs (5 atoms): 51 to 114 s each on 16 vCPUs (AMD EPYC, Intel Xeon).", "r²SCAN+rVV10 single point and bands in VASP, 2 runs (5 atoms): 57 to 71 s each on 16 vCPUs (AMD EPYC, Intel Xeon).", "PBEsol relaxation in VASP, 7 runs (5 atoms): 34 to 298 s each on 8 vCPUs (AMD EPYC, Intel Xeon).", "PBEsol elastic band in VASP (5 atoms): 443 s on 32 vCPUs (AMD EPYC).", "PBEsol single point and bands in a field in VASP, 6 runs (5 atoms): 34 to 62 s each on 8 vCPUs (AMD EPYC).", "PBEsol single point and bands in VASP (5 atoms): 39 s on 8 vCPUs (AMD EPYC).", "PBEsol single point and bands in a field in VASP, 6 runs (5 atoms): 40 to 80 s each on 16 vCPUs (AMD EPYC).", "PBEsol single point and bands in VASP (5 atoms): 58 s on 16 vCPUs (AMD EPYC).", "LDA relaxation in VASP, 7 runs (5 atoms): 30 to 497 s each on 8 vCPUs (AMD EPYC, Intel Xeon).", "LDA elastic band in VASP (5 atoms): 349 s on 32 vCPUs (AMD EPYC).", "LDA single point and bands in a field in VASP, 6 runs (5 atoms): 37 to 59 s each on 8 vCPUs (AMD EPYC, Intel Xeon).", "LDA single point and bands in VASP (5 atoms): 27 s on 8 vCPUs (AMD EPYC).", "LDA single point and bands in a field in VASP, 6 runs (5 atoms): 31 to 72 s each on 16 vCPUs (AMD EPYC).", "LDA single point and bands in VASP (5 atoms): 44 s on 16 vCPUs (AMD EPYC).", "HSE06 single point in VASP, 3 runs (5 atoms): 250 to 464 s each on 32 vCPUs (AMD EPYC, Intel Xeon)."]}